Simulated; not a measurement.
{"property": "segregation of a dopant, solute or vacancy to a planar fault", "host": "AlN", "host_structure": "wurtzite", "fault": "I1 stacking fault on (0 0 0 1)", "guest": "a vacancy of N, at a charge of +1", "series": ["Guests on sites of N at the I1 stacking fault on (0 0 0 1) in wurtzite AlN"], "definition": "A segregation energy is that of the cell with the guest at a site, less that with it at the reference, 13.4 Å from the fault's middle. A negative one means that the fault binds the guest. The cell has a uniform background of opposite charge, and no free carriers. The record is for this charge alone, which needn't be the stable one. The fault is polar: in r²SCAN an electron's potential energy steps by −0.291 eV across it, as the height rises towards the cation face. So a positive guest lies 0.291 eV higher anywhere above the fault, until free carriers screen the step. Its energies are shifted to count from the crystal on the other side, with the repeated cell's own field taken out. Every method takes r²SCAN's step, so they agree more than they otherwise would.", "method": "r²SCAN, with plane waves and PAW, in a fixed periodic cell of 264 sites, in which the faults lie 27 Å apart and the guest 10.8 Å from its images. The learned potential PET-MAD, which knows no charge, relaxed 18 starts, with the guest or its neighbours pushed off each site. r²SCAN relaxed every atom, from each ideal site, shaken and without symmetry. The plane waves faded out smoothly about a cutoff of 510 eV, with Gaussian smearing of 0.01 eV, and energies are taken to zero width. The k-mesh was 2×2×1, shifted off Γ. The DFT code's search for lower electronic states ran on each final structure, and included magnetic ones. HSE06 and PBEsol repeated the main sites as single points on r²SCAN's structures, at 480 and 480 eV. The structures were scaled by 1.002 for PBEsol, which brings the pure host to that functional's own volume. There is no spin–orbit coupling, and no vibration or temperature. Neighbours are listed out to 2.30 Å, or to 1.22 times the nearest one's distance if that is more.", "known_errors": "No segregation energy has been checked against a measurement. Wider or longer cells moved ten guests' energies by 0.003 eV (3%) on average, and at most by 0.019. A search with about three times the starts, and harder shakes, changed one of 32 cases drawn at random by over 0.01 eV: an interstitial H, by 0.08. None of those guests had a lone pair.", "segregation_energy_on_the_site_nearest_the_fault's_middle_eV": {"r2SCAN": 0.172, "HSE06": 0.165, "PBEsol": 0.167}, "agreement": "The methods agree on the sign. They span 0.007, or 4% of their mean size.", "lowest_site_near_the_fault": {"height_ang": -4.04, "segregation_energy_eV": {"r2SCAN": 0.003, "HSE06": 0.002, "PBEsol": 0.007}}, "sites": [{"height_ang": 0.95, "segregation_energy_eV": {"r2SCAN": 0.172, "HSE06": 0.165, "PBEsol": 0.167}, "r2SCAN": {"without_the_guest": {"stacking": "cubic", "neighbours_ang": "3 Al at 1.893, 1 Al at 1.911", "bader_charge_e": -2.5}, "neighbours_ang": "3 Al at 1.940, 1 Al at 2.069", "gap_on_a_mesh_that_misses_the_band_edges_eV": 3.9}}, {"height_ang": -1.55, "segregation_energy_eV": {"r2SCAN": 0.041, "HSE06": 0.034, "PBEsol": 0.04}, "r2SCAN": {"without_the_guest": {"stacking": "hexagonal", "neighbours_ang": "3 Al at 1.889, 1 Al at 1.899", "bader_charge_e": -2.5}, "neighbours_ang": "3 Al at 1.939, 1 Al at 2.006", "gap_on_a_mesh_that_misses_the_band_edges_eV": 3.99}}, {"height_ang": 3.45, "segregation_energy_eV": {"r2SCAN": 0.293}, "r2SCAN": {"without_the_guest": {"stacking": "hexagonal", "neighbours_ang": "3 Al at 1.889, 1 Al at 1.898", "bader_charge_e": -2.5}, "neighbours_ang": "3 Al at 1.939, 1 Al at 1.980", "gap_on_a_mesh_that_misses_the_band_edges_eV": 4.06}}, {"height_ang": -4.04, "segregation_energy_eV": {"r2SCAN": 0.003, "HSE06": 0.002, "PBEsol": 0.007}, "r2SCAN": {"without_the_guest": {"stacking": "hexagonal", "neighbours_ang": "3 Al at 1.889, 1 Al at 1.898", "bader_charge_e": -2.5}, "neighbours_ang": "3 Al at 1.937, 1 Al at 2.006", "gap_on_a_mesh_that_misses_the_band_edges_eV": 4.08}}, {"height_ang": -11.52, "segregation_energy_eV": {"r2SCAN": 0.0}, "r2SCAN": {"without_the_guest": {"stacking": "hexagonal", "neighbours_ang": "3 Al at 1.889, 1 Al at 1.898", "bader_charge_e": -2.5}, "neighbours_ang": "3 Al at 1.936, 1 Al at 2.008", "gap_on_a_mesh_that_misses_the_band_edges_eV": 4.11}}, {"height_ang": 13.41, "role": "the reference", "stands_at_eV": 0.292, "r2SCAN": {"without_the_guest": {"stacking": "hexagonal", "neighbours_ang": "3 Al at 1.889, 1 Al at 1.898", "bader_charge_e": -2.5}, "neighbours_ang": "3 Al at 1.936, 1 Al at 2.006", "gap_on_a_mesh_that_misses_the_band_edges_eV": 4.11}}], "clean_fault_r2SCAN": {"energy_mJ_per_m2": 105, "expansion_along_the_normal_ang": 0.036, "volume_for_each_site_ang3": 10.42}, "perfect_crystal_r2SCAN": {"space_group": "P6_3mc (186)", "unstrained_cell_to_which_the_indices_refer": {"a_ang": 3.107, "b_ang": 3.107, "c_ang": 4.979, "alpha": 90.0, "beta": 90.0, "gamma": 120.0}, "bulk_modulus_at_fixed_shape_and_sites_GPa": 211, "unstrained_gap_eV": 4.91}, "structures_r2SCAN": {"about": "The atoms are those nearest the guest, in Å from it, with z along the fault's normal.", "cell_ang": [[9.321, -5.382, 0.0], [0.0, 10.763, 0.0], [-1.554, 0.897, 27.42]], "at_a_height_of_0.95_ang": ["Al -1.593 0.920 0.615", "Al 1.593 0.920 0.615", "Al 0.000 -1.840 0.615", "Al 0.000 0.000 -2.069", "N -1.548 0.894 2.486", "N 1.548 0.894 2.486", "N 0.000 -1.788 2.486", "N 0.000 1.798 -2.510", "N 1.557 -0.899 -2.510", "N -1.557 -0.899 -2.510", "N 1.545 2.683 -0.015", "N 3.096 -0.003 -0.015", "N -1.551 -2.680 -0.015", "N 1.551 -2.680 -0.015", "N -3.096 -0.003 -0.015", "N -1.546 2.683 -0.015", "Al 0.000 0.000 3.100"], "at_the_reference": ["Al -1.596 -0.921 0.594", "Al 0.000 1.842 0.594", "Al 1.596 -0.921 0.594", "Al 0.000 0.000 -2.006", "N 0.000 1.785 2.466", "N -1.546 -0.892 2.466", "N 1.546 -0.893 2.466", "N 1.554 -0.897 -2.486", "N -1.553 -0.897 -2.486", "N 0.000 1.794 -2.486", "Al 0.000 0.000 3.086", "N 3.098 0.004 -0.015", "N -1.545 -2.686 -0.015", "N 1.545 -2.685 -0.015", "N -3.098 0.004 -0.015", "N -1.553 2.681 -0.015", "N 1.553 2.681 -0.015"]}, "run_times": ["r²SCAN relaxation of the perfect crystal, in the DFT code (4 atoms): 10 s on 8 vCPUs (AMD EPYC).", "r²SCAN relaxation of a fault, with single points of it and of the perfect crystal, in the DFT code, 2 runs (22 to 38 atoms): 43 to 101 s each on 16 vCPUs (AMD EPYC).", "a search of a guest's sites and forms on the learned potential PET-MAD (264 atoms): 93 s on 16 vCPUs (AMD EPYC).", "r²SCAN runs of the wide cell without a guest, in the DFT code, 2 runs (264 atoms): 22 to 72 s each on 16 vCPUs (AMD EPYC, Intel Xeon).", "r²SCAN relaxation and single point of a guest at one site, in the DFT code, 6 runs (263 atoms): 185 to 425 s each on 16 vCPUs (AMD EPYC, Intel Xeon).", "HSE06 single points on r²SCAN's structures, in the DFT code (263 atoms): 2,275 s on 32 vCPUs (AMD EPYC 9755).", "PBEsol search for the perfect crystal's volume, in the DFT code (4 atoms): 4 s on 8 vCPUs (AMD EPYC).", "PBEsol single points on r²SCAN's structures, in the DFT code, 4 runs (263 atoms): 82 to 298 s each on 16 vCPUs (AMD EPYC, Intel Xeon, Intel Xeon 6975P-C)."]}